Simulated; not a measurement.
{"title": "A molecule breaks one of a surface atom's bonds (the etchant: HF; the proton's relay: H₂O; the surface: amorphous Si₃N₄ with 4.3 F and 4.3 NH per nm²; the site: 2; the bond: to *N (a back bond); the atom's end groups: F₂; the atom's bonds to the solid: 2; the earlier steps: 1 × HF)", "sort": "a molecule breaks one of a surface atom's bonds", "series": [{"series": "A molecule breaks one of a surface atom's bonds (the etchant: HF; the surface: amorphous Si₃N₄ with 4.3 F and 4.3 NH per nm²; the site: 2; the bond: to *N (a back bond); the atom's end groups: F₂; the atom's bonds to the solid: 2; the earlier steps: 1 × HF)", "what_changes": "the proton's relay", "here": "H₂O"}, {"series": "A molecule breaks one of a surface atom's bonds (the etchant: HF; the proton's relay: H₂O; the atom's end groups: F₂; the atom's bonds to the solid: 2; the earlier steps: 1 × HF; the kind of bond: one to the solid)", "what_changes": "the surface and its site, and where an atom has unlike bonds the one that breaks", "here": "amorphous Si₃N₄ with 4.3 F and 4.3 NH per nm²; site 2; (*N)₂SiF₂; bond to *N (a back bond)"}, {"series": "A molecule breaks one of a surface atom's bonds (the etchant: HF; the proton's relay: H₂O; the surface: amorphous Si₃N₄ with 4.3 F and 4.3 NH per nm²; the site: 2; the atom's end groups at first: F; the kind of bond: one to the solid; the earlier steps' gas: HF)", "what_changes": "the number of earlier steps on that atom, and where an atom has unlike bonds the one that breaks", "here": "1, (*N)₂SiF₂, bond to *N (a back bond)"}], "method": "The structures were to be converged with r²SCAN+rVV10 on a slab, in VASP 6.6.1, after any search for them with a learned potential.", "no_result": "The potential found no product of an earlier step that holds together. ", "run_times": ["search for the lowest product with the learned potential PET-MAD and D3(BJ), 2 runs (97 atoms): 354 to 442 s each on 16 vCPUs (AMD EPYC, Intel Xeon)."]}